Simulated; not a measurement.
{"reaction": "Pt(CH3)2(cod) + SiHCl3 → Pt(SiCl3)(CH3)(cod) + CH4", "what": "Silylation in the gas: the SiCl3 of SiHCl3 takes the place of CH3 on Pt, and that leaves with its H.", "abbreviations": {"cod": "1,5-cyclooctadiene, C8H12"}, "about": "One reaction of two uncharged molecules in the gas. The first is a precursor for atomic layer or chemical vapour deposition, a fragment of one or the product of its earlier exchanges, and the other a co-reactant, etchant, by-product or radical that it may meet. Such reactions run where doses overlap, and are only analogues of those on a surface. The reaction was listed by rule, so the same pair may react faster in another way, and its molecules may never have been made. Each is taken as a monomer, though some, such as BH3 and many of Al's, dimerise. Formulas show which atoms are joined, and no multiple bonds.", "method": {"program": "PySCF 2.15.1, in Gaussian basis sets with density fitting. Elements beyond Kr have scalar-relativistic core potentials, and lighter ones no relativity.", "search": "The learned potential OrbMol-v2 searched each molecule's shapes, conformers and spins. It sought the path from random guesses with the bonds half made, and by drawing the free molecules together, and followed each saddle down on both sides. Isomers of one complex are taken to interconvert freely.", "structures": "The lowest few forms of each molecule and the lowest path's saddles were relaxed in ωB97X-D3(BJ), in def2-TZVP with def2-SVP on C and H. So were that path's intermediates, and the reactants' complex and the deepest one where the potential binds them by over 34 kJ/mol, in one whole spin. That functional also gave the harmonic vibrations (by finite differences), the dipoles, the Mayer bond orders and the Hirshfeld charges, whose free atoms are spherical, spin-restricted Hartree–Fock ones.", "energies": "Single points on those structures in def2-TZVPD, with no counterpoise correction. ωB97M-V is the main method, and each molecule has the spin that is lowest in it. Open shells are unrestricted, and so is a singlet saddle, pair's complex or molecule with a partly filled d shell, where ωB97X-D3(BJ) finds that lower. Those states were tested for stability only in that functional, from which the others start. The d⁰ molecules of Cr, Ru and Os were tested too, unless a doubt says otherwise, but are taken as open shells only where all four functionals prefer that by 8 kJ/mol or more, since exact exchange favours it. Other singlet molecules are restricted and untested. r²SCAN has no exact exchange, and usually puts barriers too low. Spin–orbit coupling is left out, but for the levels of free O, OH and halogen atoms, which are from separate first-order PBE0 runs in our DFT code.", "thermal_terms": "Ideal gases at 1 bar, of rigid rotors with unscaled harmonic vibrations, each in one conformer. The entropy of modes under about 100 cm⁻¹ is damped by Grimme's formula. All the methods share these terms.", "rates": "Transition-state theory from the free reactants over each saddle, with Eckart's tunnelling. That is in series with their meeting, as hard spheres 5 Å across, and with the products' parting, by detailed balance with such a meeting (or for a single product, with its falling apart at kT/h). They're forward rates, in the limit of high pressure, with any complex in a steady state. An error of 10 kJ/mol changes one eightfold at 300 °C. The shared entropies' error can be tenfold too, and isn't in the spread."}, "known_errors": ["Against measurements on small molecules, ωB97M-V missed three of our five marks. Its reaction enthalpies are off by 7 kJ/mol on average (8%) in 27 cases with no transition metal, which passed, and by 20 (24%) in 14 with one, which missed. Its 16 rates of abstraction are off threefold on average, which passed. Its 12 other rates are off twentyfold, and their changes between like cases by 106%, which missed. The worst are its only two of transition metals: Ti(NMe2)4 with NH3 is ten million times too slow, for no known reason, and Fe(CO)4 with H2, which changes spin, 20,000 times too fast. Its 20 activation energies are off by 7 kJ/mol (42%), which missed. In that order CCSD(T), which lacks that Ti case, is off by 6%, 16%, elevenfold, eightfold and 21%. Four more cases have no calculated rate. Nearly all the rates are of silanes and germanes, and none is of Mo, W, Ru, Rh or Ir, nor of an exchange between centres, a silylation, an addition to an oxo or a transfer of O.", "In 47 random cases with a rate, most of them small, a separate search from other random starts gave one over ten times higher in 1 (2%), by 300,000 times, and over ten times lower in 2.", "DFT refines only the potential's lowest saddle for a stage, unless that fails. "], "molecules": {"Pt(CH3)2(cod)": {"spin": "singlet", "reacting_bonds": ["Pt–C 2.06 Å, order 0.93"], "charges_e": ["Pt +0.36"], "dipole_D": 3.82, "symmetry_number": 2}, "SiHCl3": {"spin": "singlet", "reacting_bonds": ["H–Si 1.47 Å, order 0.94"], "dipole_D": 0.83, "symmetry_number": 3}, "Pt(SiCl3)(CH3)(cod)": {"spin": "singlet", "reacting_bonds": ["Pt–Si 2.28 Å, order 0.94"], "charges_e": ["Pt +0.26"], "dipole_D": 7.97, "symmetry_number": 1}, "CH4": {"spin": "singlet", "reacting_bonds": ["H–C 1.10 Å, order 1.00"], "dipole_D": 0.0, "symmetry_number": 12}}, "reaction_enthalpy_at_298_K_kJ_mol": {"ωB97M-V": -137.1, "PW6B95-D3(BJ)": -141.2, "PBE0-D3(BJ)": -137.0, "r²SCAN-D4": -128.5, "range": "12.7 kJ/mol, 9% of their mean size", "signs": "agree"}, "of_which_zero_point_kJ_mol": 1.5, "reaction_entropy_at_298_K_J_mol_K": -25.9, "ωB97M-V_reaction_free_energy_at_1_bar_kJ_mol": {"100 °C": -126.7, "200 °C": -123.0, "300 °C": -119.2, "400 °C": -115.2}, "paths": [{"whole_spin": "singlet", "tries": 208, "path": "The lowest found. A lower one may exist.", "stages": [{"saddle_between": "the reactants' complex and an intermediate that of the reacting bonds has only the old Pt–C and the new Pt–Si, by descents in DFT", "imaginary_mode_cm-1": "121i", "enthalpy_over_the_free_reactants_at_298_K_kJ_mol": {"ωB97M-V": 54.8, "PW6B95-D3(BJ)": 55.7, "PBE0-D3(BJ)": 48.6, "r²SCAN-D4": 57.3, "range": "8.7 kJ/mol, 16% of their mean size", "signs": "agree"}, "of_which_zero_point_kJ_mol": 5.2, "entropy_at_298_K_J_mol_K": -193.0, "parting": ["Pt–C 2.07 Å, order 0.96", "H–Si 1.54 Å, order 0.76"], "forming": ["Pt–Si 2.75 Å, order 0.27", "H–C 2.75 Å, order 0.00"], "other_bonds_between_the_two": ["Pt–H 1.81 Å, order 0.19"], "charge_on_the_first_reactants_atoms_e": 0.07, "structure_Å": "Pt 0.00 0.00 0.00; C 1.55 0.52 -1.27; H 2.45 -0.07 -1.03; H 1.79 1.59 -1.15; H 1.29 0.35 -2.32; C -0.94 1.66 -0.96; H -0.61 1.80 -2.00; H -2.04 1.63 -0.96; H -0.63 2.56 -0.40; C -1.48 -0.90 1.55; H -2.28 -1.35 0.96; C -1.49 0.48 1.64; H -2.30 1.01 1.13; C -0.70 1.30 2.64; H -1.26 1.36 3.59; H -0.65 2.33 2.24; C 0.73 0.80 2.89; H 0.74 0.04 3.69; H 1.34 1.63 3.27; C 1.40 0.23 1.64; H 2.23 0.82 1.25; C 1.37 -1.14 1.28; H 2.20 -1.49 0.66; C 0.65 -2.23 2.05; H 1.26 -2.56 2.91; H 0.58 -3.10 1.38; C -0.76 -1.83 2.51; H -0.73 -1.37 3.50; H -1.37 -2.74 2.63; Cl -1.66 -3.37 -2.30; Si -1.42 -1.36 -1.92; H -0.25 -1.53 -0.93; Cl -0.92 -0.51 -3.69; Cl -3.31 -0.76 -1.41"}, {"saddle_between": "an intermediate that of the reacting bonds has only the old Pt–C and the new Pt–Si and the products' complex, by descents on the potential, whose saddle is like this one", "imaginary_mode_cm-1": "890i", "enthalpy_over_the_free_reactants_at_298_K_kJ_mol": {"ωB97M-V": 28.0, "PW6B95-D3(BJ)": 35.1, "PBE0-D3(BJ)": 23.0, "r²SCAN-D4": 34.0, "range": "12.1 kJ/mol, 40% of their mean size", "signs": "agree"}, "of_which_zero_point_kJ_mol": 5.4, "entropy_at_298_K_J_mol_K": -189.2, "parting": ["Pt–C 2.25 Å, order 0.60", "H–Si 2.77 Å, order 0.05"], "forming": ["Pt–Si 2.36 Å, order 0.77", "H–C 1.59 Å, order 0.37"], "other_bonds_between_the_two": ["Pt–H 1.60 Å, order 0.59"], "charge_on_the_first_reactants_atoms_e": 0.26, "structure_Å": "Pt 0.00 0.00 0.00; C 1.49 0.61 -1.32; H 2.35 1.06 -0.80; H 1.11 1.34 -2.04; H 1.83 -0.28 -1.86; C -0.99 -0.76 -1.87; H -0.47 -1.72 -1.95; H -2.07 -0.95 -1.82; H -0.77 -0.17 -2.77; C 1.49 -0.89 1.35; H 2.42 -0.32 1.19; C 1.17 -1.84 0.37; H 1.87 -1.95 -0.46; C 0.24 -3.03 0.56; H 0.79 -3.86 1.04; H -0.04 -3.39 -0.44; C -1.03 -2.69 1.35; H -0.87 -2.82 2.43; H -1.82 -3.41 1.08; C -1.55 -1.28 1.09; H -2.44 -1.20 0.47; C -1.26 -0.20 1.91; H -1.96 0.64 1.90; C -0.30 -0.23 3.08; H -0.82 -0.68 3.95; H -0.09 0.81 3.36; C 1.02 -0.96 2.80; H 0.96 -2.02 3.10; H 1.80 -0.52 3.44; Cl 0.42 3.65 -0.75; Si 0.27 2.23 0.75; H -1.10 0.58 -1.01; Cl 2.01 2.50 1.85; Cl -1.18 3.09 1.96"}], "lowest_complexes_found": [{"what": "an intermediate that of the reacting bonds has only the old Pt–C and the new Pt–Si", "enthalpy_over_the_free_reactants_at_298_K_kJ_mol": {"ωB97M-V": -25.7, "PW6B95-D3(BJ)": -15.3, "PBE0-D3(BJ)": -21.7, "r²SCAN-D4": -16.6, "range": "10.4 kJ/mol, 52% of their mean size", "signs": "agree"}, "entropy_at_298_K_J_mol_K": -190.3, "parting": ["Pt–C 2.08 Å, order 0.95", "H–Si 2.64 Å, order 0.07"], "forming": ["Pt–Si 2.27 Å, order 0.89", "H–C 2.47 Å, order 0.03"], "other_bonds_between_the_two": ["Pt–H 1.61 Å, order 0.72"], "charge_on_the_first_reactants_atoms_e": 0.23}]}], "rates": {"°C": [100, 200, 300, 400], "log10_rate_constant_cm3_per_molecule_and_s": {"ωB97M-V": [-24.3, -22.5, -21.4, -20.6], "PW6B95-D3(BJ)": [-24.4, -22.6, -21.5, -20.7], "PBE0-D3(BJ)": [-23.4, -21.9, -20.8, -20.1], "r²SCAN-D4": [-24.6, -22.8, -21.6, -20.8], "range": [1.2, 0.9, 0.8, 0.7]}, "ωB97M-V_log10_chance_per_collision": [-14.6, -12.9, -11.9, -11.1], "ωB97M-V_limited_at_300_°C_by": "a saddle", "ωB97M-V_tunnelling_factor_at_the_highest_saddle": [1.0, 1.0, 1.0, 1.0]}, "run_times": ["search over shapes, conformers and spins, with the learned potential OrbMol-v2, 2 runs (29 atoms): 114 to 180 s each on 16 vCPUs (AMD EPYC).", "ωB97X-D3(BJ) relaxations and vibrations, and single points in four functionals, in PySCF, 2 runs (5 to 29 atoms): 83 to 2,460 s each on 8 vCPUs (AMD EPYC, Intel Xeon).", "search over shapes, conformers and spins, with the learned potential OrbMol-v2, 2 runs (5 atoms): 9 to 15 s each on 4 vCPUs (AMD EPYC, Intel Xeon).", "ωB97X-D3(BJ) relaxations and vibrations, and single points in four functionals, in PySCF (29 atoms): 4,980 s on 16 vCPUs (Intel Xeon).", "ωB97X-D3(BJ) relaxations and vibrations, and single points in four functionals, in PySCF (5 atoms): 15 s on 4 vCPUs (AMD EPYC).", "search for a reaction's path, with the learned potential OrbMol-v2, 2 runs (34 atoms): 2,630 to 3,472 s each on 16 vCPUs (AMD EPYC).", "ωB97X-D3(BJ) saddle search and vibrations, and single points in four functionals, in PySCF, 2 runs (34 atoms): 7,164 to 18,158 s each on 32 vCPUs (AMD EPYC, Intel Xeon).", "ωB97X-D3(BJ) relaxation of a complex, its vibrations, and single points in four functionals, in PySCF (34 atoms): 5,243 s on 32 vCPUs (Intel Xeon)."]}